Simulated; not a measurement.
{"series": "Mo clusters on bare monoclinic WO₃(001)", "what_changes": "the number of atoms", "about": "These values are gathered from the members' own records, and the series may have further members that aren't given here. A pair of members is compared in the methods that have both. The methods disagree on it if two put it in opposite orders, each by more than any stated margin, and it's otherwise too close to tell if one is within that margin. Signs are counted likewise. A percentage is null where the mean size is within the margin. Agreement between methods doesn't show that they're right.", "quantities": [{"quantity": "heaped less flat, for the whole cluster (positive if flat is lower), in eV", "methods_and_checks": ["Slab DFT in our DFT code, on the lowest flat and heaped clusters that a search with learned potentials and DFT found. Each semilocal method relaxed those, and any hybrid's or VASP's values are single points. A positive binding is a gain. One that breaks or much stretches a bond of the slab counts as reacted, and is used only where no other was found, or where most clusters react. A cluster is heaped if an atom sits on top of others, or stands over 1.2 Å above one and clearly further from the slab, so an upright one counts. Any other is called flat, and can be tilted, puckered or even three-dimensional. Either may be a saddle. This method missed our own marks against measurements. In r²SCAN+rVV10, dimers' binding on metals had a median error of 47% (0.09 eV; always guessing the measured median gives 34%), too strong in 6 of 14, with the right sign in 10 of 11 changes over 0.1 eV. Lone atoms' binding, nearly all on metals, had a median error of 26% (0.53 eV; always guessing the measured median gives 15%), too strong in 21 of 26, with the right sign in 48 of 62 changes over 0.1 eV. Whether the flat cluster of six is the lower gave the observed wetting in 50 of 59 pairs, and wrongly said 'wets' in 9 and 'does not wet' in 0, while guessing that metals alone are wetted gets 50. No nitride, silica or passivated face was among these. The search can miss a form's lowest cluster, and the slab, its mesh or a sheet's cell can be too small. A search of twice the effort from another seed, on 25 random pairs whose surface mostly stays intact, ended over 0.1 eV lower for 8 of 129 structures and as much higher for 1 (by at most 1.2 eV, or 11% of that one's binding against free atoms). It found 6 forms that the first hadn't, and missed 3. With a denser mesh (and a metal one layer thicker) or a wider sheet, the binding per atom of 12 clusters of four against free atoms moved by at most 0.09 eV (2%). Heaped less flat moved by at most 0.11 eV (10% of its mean size), but for one case whose new search missed the lowest heap, by 2.0 eV."], "members": [{"member": "2 atoms", "note": "Its own record lists doubts.", "r²SCAN+rVV10": 0.5, "PBEsol": 0.72, "rev-vdW-DF2": 0.72, "HSE06+D3(BJ)": 0.07}, {"member": "3 atoms", "note": "Its heaped form reaches 1.7 Å deeper than the flat one, into the surface or a hollow of it, and so isn't a mound on top. A reacted structure lies 0.6 eV lower in r²SCAN+rVV10. Its own record lists doubts.", "r²SCAN+rVV10": -0.29, "PBEsol": -0.32}, {"member": "5 atoms", "note": "Its flat form's atoms differ in height by 1.6 Å, so that form isn't a level layer. Its own record lists doubts.", "r²SCAN+rVV10": -1.24, "PBEsol": -1.0, "rev-vdW-DF2": -1.08}, {"member": "6 atoms", "note": "Its flat form's atoms differ in height by 0.8 Å, so that form isn't a level layer. Its own record lists doubts.", "r²SCAN+rVV10": -1.4, "PBEsol": -1.64, "rev-vdW-DF2": -1.74, "HSE06+D3(BJ)": -1.39}], "agreement": {"margin": 0.05, "all methods": {"on_each_member's_sign": {"agree": 4, "disagree": 0}, "on_each_pair's_order": {"agree": 6, "disagree": 0}}, "PBEsol against r²SCAN+rVV10": {"on_each_member's_sign": {"agree": 4, "disagree": 0}, "on_each_pair's_order": {"agree": 6, "disagree": 0}, "mean_difference": 0.0475, "mean_absolute_difference_as_percent_of_the_mean_size": 21.3, "mean_absolute_difference_in_changes_between_members_as_percent_of_their_mean_size": 25.4}, "rev-vdW-DF2 against r²SCAN+rVV10": {"on_each_member's_sign": {"agree": 3, "disagree": 0}, "on_each_pair's_order": {"agree": 3, "disagree": 0}, "mean_difference": 0.0133, "mean_absolute_difference_as_percent_of_the_mean_size": 22.9, "mean_absolute_difference_in_changes_between_members_as_percent_of_their_mean_size": 29.5}, "HSE06+D3(BJ) against r²SCAN+rVV10": {"on_each_member's_sign": {"agree": 2, "disagree": 0}, "on_each_pair's_order": {"agree": 1, "disagree": 0}, "mean_difference": -0.21, "mean_absolute_difference_as_percent_of_the_mean_size": 23.2, "mean_absolute_difference_in_changes_between_members_as_percent_of_their_mean_size": 23.2}}}, {"quantity": "binding of the last atom, against a lone adatom, in eV", "methods_and_checks": ["Slab DFT in our DFT code, on the lowest flat and heaped clusters that a search with learned potentials and DFT found. Each semilocal method relaxed those, and any hybrid's or VASP's values are single points. A positive binding is a gain. One that breaks or much stretches a bond of the slab counts as reacted, and is used only where no other was found, or where most clusters react. A cluster is heaped if an atom sits on top of others, or stands over 1.2 Å above one and clearly further from the slab, so an upright one counts. Any other is called flat, and can be tilted, puckered or even three-dimensional. Either may be a saddle. This method missed our own marks against measurements. In r²SCAN+rVV10, dimers' binding on metals had a median error of 47% (0.09 eV; always guessing the measured median gives 34%), too strong in 6 of 14, with the right sign in 10 of 11 changes over 0.1 eV. Lone atoms' binding, nearly all on metals, had a median error of 26% (0.53 eV; always guessing the measured median gives 15%), too strong in 21 of 26, with the right sign in 48 of 62 changes over 0.1 eV. Whether the flat cluster of six is the lower gave the observed wetting in 50 of 59 pairs, and wrongly said 'wets' in 9 and 'does not wet' in 0, while guessing that metals alone are wetted gets 50. No nitride, silica or passivated face was among these. The search can miss a form's lowest cluster, and the slab, its mesh or a sheet's cell can be too small. A search of twice the effort from another seed, on 25 random pairs whose surface mostly stays intact, ended over 0.1 eV lower for 8 of 129 structures and as much higher for 1 (by at most 1.2 eV, or 11% of that one's binding against free atoms). It found 6 forms that the first hadn't, and missed 3. With a denser mesh (and a metal one layer thicker) or a wider sheet, the binding per atom of 12 clusters of four against free atoms moved by at most 0.09 eV (2%). Heaped less flat moved by at most 0.11 eV (10% of its mean size), but for one case whose new search missed the lowest heap, by 2.0 eV."], "members": [{"member": "2 atoms", "note": "Its own record lists doubts.", "r²SCAN+rVV10": -0.85, "PBEsol": -1.09, "rev-vdW-DF2": -0.54, "HSE06+D3(BJ)": -0.69}, {"member": "5 atoms", "note": "In r²SCAN+rVV10 the lone adatom has sunk into the surface, while 2 of the 5 atoms of the cluster that the energies use lie over 1.5 Å higher. So its bindings against lone adatoms include the cost of bringing those up, and don't say how atoms bind when they meet on top of the surface. Its flat form's atoms differ in height by 1.6 Å, so that form isn't a level layer. Its own record lists doubts.", "r²SCAN+rVV10": -0.25, "PBEsol": -0.77, "rev-vdW-DF2": -0.05}, {"member": "6 atoms", "note": "In r²SCAN+rVV10 the lone adatom has sunk into the surface, while 3 of the 6 atoms of the cluster that the energies use lie over 1.5 Å higher. So its bindings against lone adatoms include the cost of bringing those up, and don't say how atoms bind when they meet on top of the surface. Its flat form's atoms differ in height by 0.8 Å, so that form isn't a level layer. Its own record lists doubts.", "r²SCAN+rVV10": -0.45, "PBEsol": -0.26, "rev-vdW-DF2": -0.12}], "agreement": {"margin": 0.05, "all methods": {"on_each_member's_sign": {"agree": 2, "disagree": 0, "too_close_to_tell": 1}, "on_each_pair's_order": {"agree": 2, "disagree": 1}}, "PBEsol against r²SCAN+rVV10": {"on_each_member's_sign": {"agree": 3, "disagree": 0}, "on_each_pair's_order": {"agree": 2, "disagree": 1}, "mean_difference": -0.19, "mean_absolute_difference_as_percent_of_the_mean_size": 61.3, "mean_absolute_difference_in_changes_between_members_as_percent_of_their_mean_size": 118.3}, "rev-vdW-DF2 against r²SCAN+rVV10": {"on_each_member's_sign": {"agree": 2, "disagree": 0, "too_close_to_tell": 1}, "on_each_pair's_order": {"agree": 3, "disagree": 0}, "mean_difference": 0.28, "mean_absolute_difference_as_percent_of_the_mean_size": 54.2, "mean_absolute_difference_in_changes_between_members_as_percent_of_their_mean_size": 21.7}}}, {"quantity": "energy per atom over the bulk metal, in eV", "methods_and_checks": ["Slab DFT in our DFT code, on the lowest flat and heaped clusters that a search with learned potentials and DFT found. Each semilocal method relaxed those, and any hybrid's or VASP's values are single points. A positive binding is a gain. One that breaks or much stretches a bond of the slab counts as reacted, and is used only where no other was found, or where most clusters react. A cluster is heaped if an atom sits on top of others, or stands over 1.2 Å above one and clearly further from the slab, so an upright one counts. Any other is called flat, and can be tilted, puckered or even three-dimensional. Either may be a saddle. This method missed our own marks against measurements. In r²SCAN+rVV10, dimers' binding on metals had a median error of 47% (0.09 eV; always guessing the measured median gives 34%), too strong in 6 of 14, with the right sign in 10 of 11 changes over 0.1 eV. Lone atoms' binding, nearly all on metals, had a median error of 26% (0.53 eV; always guessing the measured median gives 15%), too strong in 21 of 26, with the right sign in 48 of 62 changes over 0.1 eV. Whether the flat cluster of six is the lower gave the observed wetting in 50 of 59 pairs, and wrongly said 'wets' in 9 and 'does not wet' in 0, while guessing that metals alone are wetted gets 50. No nitride, silica or passivated face was among these. The search can miss a form's lowest cluster, and the slab, its mesh or a sheet's cell can be too small. A search of twice the effort from another seed, on 25 random pairs whose surface mostly stays intact, ended over 0.1 eV lower for 8 of 129 structures and as much higher for 1 (by at most 1.2 eV, or 11% of that one's binding against free atoms). It found 6 forms that the first hadn't, and missed 3. With a denser mesh (and a metal one layer thicker) or a wider sheet, the binding per atom of 12 clusters of four against free atoms moved by at most 0.09 eV (2%). Heaped less flat moved by at most 0.11 eV (10% of its mean size), but for one case whose new search missed the lowest heap, by 2.0 eV."], "members": [{"member": "2 atoms", "note": "Its own record lists doubts.", "r²SCAN+rVV10": 1.83, "PBEsol": 1.76, "rev-vdW-DF2": 1.78}, {"member": "3 atoms", "note": "Its heaped form reaches 1.7 Å deeper than the flat one, into the surface or a hollow of it, and so isn't a mound on top. A reacted structure lies 0.6 eV lower in r²SCAN+rVV10. Its own record lists doubts.", "r²SCAN+rVV10": 1.73, "PBEsol": 1.57, "rev-vdW-DF2": 1.7}, {"member": "4 atoms", "note": "Its own record lists doubts.", "r²SCAN+rVV10": 1.75, "PBEsol": 1.59, "rev-vdW-DF2": 1.67}, {"member": "5 atoms", "note": "Its flat form's atoms differ in height by 1.6 Å, so that form isn't a level layer. Its own record lists doubts.", "r²SCAN+rVV10": 1.73, "PBEsol": 1.67, "rev-vdW-DF2": 1.65}, {"member": "6 atoms", "note": "Its flat form's atoms differ in height by 0.8 Å, so that form isn't a level layer. Its own record lists doubts.", "r²SCAN+rVV10": 1.75, "PBEsol": 1.64, "rev-vdW-DF2": 1.65}], "agreement": {"margin": 0.04, "all methods": {"on_each_member's_sign": {"agree": 5, "disagree": 0}, "on_each_pair's_order": {"agree": 4, "disagree": 2, "too_close_to_tell": 4}}, "PBEsol against r²SCAN+rVV10": {"on_each_member's_sign": {"agree": 5, "disagree": 0}, "on_each_pair's_order": {"agree": 4, "disagree": 0, "too_close_to_tell": 6}, "mean_difference": -0.112, "mean_absolute_difference_as_percent_of_the_mean_size": 6.4, "mean_absolute_difference_in_changes_between_members_as_percent_of_their_mean_size": 131.8}, "rev-vdW-DF2 against r²SCAN+rVV10": {"on_each_member's_sign": {"agree": 5, "disagree": 0}, "on_each_pair's_order": {"agree": 4, "disagree": 0, "too_close_to_tell": 6}, "mean_difference": -0.068, "mean_absolute_difference_as_percent_of_the_mean_size": 3.9, "mean_absolute_difference_in_changes_between_members_as_percent_of_their_mean_size": 77.3}}}]}